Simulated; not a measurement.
{"formula": "Cs2SrV2O7", "space_group": "C2/c", "property": "effective masses", "method": {"name": "r²SCAN without spin–orbit coupling or phonons, as the bare bands' conductivity masses, averaged over each edge's carriers at 300 K", "program": "The DFT code and BoltzTraP2 26.3.1"}, "notes": ["A carrier's mass is the harmonic mean over directions.", "The distance to the next band is the least at one k-point, among the states within 0.1 eV of the edge.", "Values are capped at 50 mₑ. A heavier mass is only rough, and the interpolation's noise can make it far too light.", "Coordinates of k are in the reciprocal axes of the conventional cell.", "The remaining notes are on the crystal's structure and ground state.", "In a chromate or an alkali metal's vanadate, the gap in r²SCAN can be too wide, as four were by 15 to 23% in our tests."], "caution": "Some of these results are doubtful; see the notes after them.", "values": {"electron_mass_mₑ": 5.8, "electron_masses_by_direction_mₑ": {"at 16° from c": 3.6, "at 16° from the normal to the bc plane": 5.5, "along b": 18}, "electron_density_of_states_mass_mₑ": 6.2, "effective_density_of_conduction_states_at_300_K_per_cm3": 3.8e+20, "conduction_bottom_at": "zone-boundary point k = (1, 0, 0)", "distance_to_the_next_conduction_band_eV": 0.0, "hole_mass_mₑ": 8.9, "hole_masses_by_direction_mₑ": {"at 2° from a": 5.9, "along b": 6.7, "at 2° from the normal to the ab plane": "over 50"}, "hole_density_of_states_mass_mₑ": 9.9, "effective_density_of_valence_states_at_300_K_per_cm3": 7.8e+20, "valence_top_at": "near k = (0, 0.07, 0)", "distance_to_the_next_valence_band_eV": 0.0}, "structure": {"cell": {"a": 10.845, "b": 6.197, "c": 14.414, "beta": 107.3}, "sites": [["Cs", "8f", 0.1514, 0.2212, 0.6667], ["Sr", "4c", 0.25, 0.25, 0], ["V", "8f", 0.0276, 0.2693, 0.3691], ["O", "4e", 0, 0.1499, 0.25], ["O", "8f", 0.1029, 0.4905, 0.8743], ["O", "8f", 0.1192, 0.304, 0.1143], ["O", "8f", 0.1179, 0.0896, 0.4471]], "relaxed_in": "r²SCAN", "starting_structure": "a guess, made by putting other elements into another crystal's structure, and relaxing or resizing it with learned potentials"}, "ground_state": {"method": "r²SCAN", "program": "dft", "energy_above_hull_meV_per_atom": 0, "magnetic_order": "none"}, "notes_on_the_results": {"notes": ["Holes, whose edge lies at a point near k = (0, 0.07, 0): 5.87 mₑ at 2° from a, 6.74 along b and 58 at 2° from the normal to the ab plane, with a harmonic mean of 8.94. Their density-of-states mass, with all bands and valleys, is 9.90 mₑ. At the edge's own wavevector, the next band lies 0.02 eV lower. Among the states within 0.1 eV of the edge, that vertical distance falls to zero."], "on_the_method": {"known_error": "We have no test on bands as narrow as its electrons' and holes', whose masses depend strongly on the functional, and whose real carriers often hop as small polarons."}}, "run_times": {"this_property": ["r²SCAN single point with band energies, 5 runs (24 atoms, 24 k-points): from 18 s (bands at 40 k-points) to 94 s (bands at 320 k-points) on 16 vCPUs (Intel Xeon), summing to 5.0 min.", "r²SCAN single point with band energies (24 atoms, 24 k-points, bands at 1 k-point): 20 s on 4 vCPUs (Intel Xeon).", "BoltzTraP2, band interpolation and Boltzmann transport (24 atoms, 16 bands, 369 irreducible k-points): 6 s on 4 vCPUs (AMD EPYC).", "Together these used 81 vCPU-minutes."]}}